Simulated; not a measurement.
{"series": "Thermal ALD from Ni(CO)4 and Si3H8", "what_changes": "the film or its face", "about": "These values are gathered from the members' own records, and the series may have further members that aren't given here. A pair of members is compared in the methods that have both. The methods disagree on it if two put it in opposite orders, each by more than any stated margin, and it's otherwise too close to tell if one is within that margin. Signs are counted likewise. A percentage is null where the mean size is within the margin. Agreement between methods doesn't show that they're right.", "quantities": [{"quantity": "the lowest temperature at which the film grows, limited or not, in K", "methods_and_checks": ["Our own mean-field simulations of thermal ALD on one face of the film, every 25 °C from 50 to 650 °C, with rate constants from plane-wave DFT: rev-vdW-DF2's structures and vibrations, and each functional's single points. Doses are 10 Pa of the precursor for 2 s and 100 Pa of each co-reactant for 10 s. optB88-vdW is close kin to rev-vdW-DF2, and RPBE has no dispersion, which can give a molecule a false barrier to landing. The model has only the film's own surface and buries free carbon only where a quantity says so, so it can miss the decomposition that ends a real window. It assumes that by-products never return, so that an uphill cycle can run, that a dose of Si or B limits itself, and that just one layer of a compound film can react in a cycle, and mixes freely. It also assumes that H and a co-reactant's own species don't crowd the precursor's, though in DFT's layers they do. Many windows rest on that, so a note gives rev-vdW-DF2's value with shared crowding where it differs. Each cycle has its own list of steps, whose choice can change a carbon-bearing precursor's growth hundreds of times, and decide whether there is any. A full layer can jam, since a step's products need their whole size in it, which can give a false lack of growth. Growth can be very sensitive to those sizes: making one residue 7% smaller cut one cycle's a hundredfold, and giving fragments that differ only in H their own sizes, in place of one, moved some onsets by over 200 K, in several functionals alike. Growth counts as the film's where it's near its composition, the precursor doesn't go on depositing with its residues, and no one foreign solid stays favoured, with over one atom a nm² of its foreign elements on the face, through all the doses (in unlimited growth, the precursor's) of the last cycle, or of most of the last ones where they swing. One usually is after some dose, so a real film may be impure. Growth doesn't count as self-limited where a longer dose of the precursor, or of a co-reactant with Al or Zn, was found to raise the deposit steeply, to several layers. All four functionals put every checked deposition from a halide, a carbonyl or RuO4 too far uphill, by about half of its enthalpy's mean size, so a lack of growth, or etching, may be false even where they agree. This model missed our pass mark against published processes (70% of each outcome right, and temperatures within 50 K, better than guessing their median and 75% in order). So did an earlier version, whose cases guided its changes. It ran at its own doses, on flat faces, and is fitted to no case, but wasn't built blind to any. Growth counted, self-limited or not, at any temperature that the paper tried, unless one foreign solid stayed favoured. The figures are rev-vdW-DF2's. Its new cases are too few for a pass. Of 6 processes that grew the metal, it grew it in 3, but all of those are just old cases with one more dose. In 6 that grew an oxide or a nitride, it grew no metal, but nothing else either. For 7 precursors, its temperatures of decomposition were a mean 219 K from the published ones (42% of the absolute temperature; +162 K with its sign), or 120 K (23%; +40 K) if their carbon can become graphite, against 85 K for guessing their median. Many of the published ones are only upper bounds, and one is disputed. On the old cases, which are no test of the changes, it grew the metal in 19 of the 24 that did (RPBE in 4, and rev-vdW-DF2 in 2 if every adsorbate crowds every other), and wrongly in 3 of the 11 that didn't. It was off by 78 K (16%; +58 K) in 18 lowest reported temperatures of growth, against 47 K for guessing, and by 267 K (50%; +255 K) in 8 of decomposition, or 126 K (24%; +37 K) with graphite, against 86 K. Temperatures outside 50 to 650 °C count as those ends, and without graphite 9 of the 15 precursors didn't decompose below 650 °C. Most of the processes that grew the metal burn the ligands of Ru, Rh or Ir, and none confirms the model's growth from a chloride, or of a silicide or an aluminide. The model also missed our pass mark on published processes for Co, Cu, Ni, Pt, W and four nitrides, with no silicide or aluminide among them. They were listed beforehand, but the model was then changed after runs on closely related cycles, and a few weren't calculated. In rev-vdW-DF2 it grew the metal in 13 of 15 that did (7 if every adsorbate crowds every other, and 4 in RPBE), though two of those were only a Cu precursor's own decomposition. The count stayed at 13 until more of nitrogen's steps were added, which made it 14, but that came after these results had been seen, so the gain is no test. It grew the metal in just 2 of 12 more that had been set aside as poorer tests. It grew a conducting nitride in 2 of 10 that did, and only from 450 °C. Of 28 that gave an oxide, another nitride or nothing, it wrongly grew the conductor in 11 (4 with that crowding), and nothing in 14. With O₂ or O₃ as the only co-reactant, all 12 processes of Co, Cu, Ni and W really gave oxides, but it gave the metal in 7. It was off by a mean 122 K (23% of the absolute temperature; +89 K with its sign) in 11 lowest reported temperatures of growth, most of all on the nitrides, against 79 K for guessing their median. In 11 temperatures of decomposition, many only bounds and none on Cu or Ni, it was off by 264 K (51%; +264 K), or 135 K (26%; +84 K) with graphite, against 66 K. Those figures count as 650 °C the 2 that didn't grow below that, and the 7 that didn't decompose (1 with graphite)."], "members": [{"member": "NiSi(010)", "note": "None up to 923 K in rev-vdW-DF2, r²SCAN+rVV10 and optB88-vdW. The cycles already deposit from 323 K in r²SCAN+rVV10 (solid SiO2) and 323 K in optB88-vdW (solid SiO2), and only the favouring of that solid keeps this from counting. How much of it would form wasn't calculated. At 275 to 350 °C in RPBE the deposit's ratio of Si to Ni is over an eighth off 1, so some or all of it is another silicide or the metal, though it counts as NiSi. Any metal from the precursor by itself grows at this compound face's rates, though it would soon cover the face, so such growth may be false. The precursor's carbon has no sink in the model's main runs, so any that stays shuts the face, and limits the growth by assumption. A lack of deposition by the precursor alone, or a window's upper end, is therefore no sign that it's stable. In the other limit, if its carbon can also become graphite with no barrier, which may be too easy, the precursor alone first goes on depositing at 50 °C in rev-vdW-DF2. Only bare C atoms and chains become graphite, so any other fragments can jam the face, and delay that by over 100 K. In rev-vdW-DF2 at 50 to 175 °C a dose converts or removes nearly all of the main solid in the one layer within reach, so with a deeper reach it might go on. Near or below the simulated amounts of Ni* and O*, DFT's layers rebuild the face or react, so their saturation is unsure, and a real face may go on reacting.", "RPBE": 548.0}, {"member": "NiSi(111)", "note": "None up to 923 K in rev-vdW-DF2, r²SCAN+rVV10, optB88-vdW and RPBE. Any metal from the precursor by itself grows at this compound face's rates, though it would soon cover the face, so such growth may be false. The precursor's carbon has no sink in the model's main runs, so any that stays shuts the face, and limits the growth by assumption. A lack of deposition by the precursor alone, or a window's upper end, is therefore no sign that it's stable. In the other limit, if its carbon can also become graphite with no barrier, which may be too easy, the precursor alone first goes on depositing at 250 °C in rev-vdW-DF2. Only bare C atoms and chains become graphite, so any other fragments can jam the face, and delay that by over 100 K. Growth counts as self-limited at 250 °C in rev-vdW-DF2, but may not be saturated, since at up to 100 K less the deposit rises steeply with a longer dose. In rev-vdW-DF2 at 275 to 400 °C a dose converts or removes nearly all of the main solid in the one layer within reach, so with a deeper reach it might go on."}, {"member": "NiSi₂(111)", "note": "None up to 923 K in RPBE. With shared crowding, none. The cycles already deposit from 448 K in rev-vdW-DF2 (solid SiO2), 473 K in r²SCAN+rVV10 (solid SiO2) and 423 K in optB88-vdW (solid SiO2), and only the favouring of that solid keeps this from counting. How much of it would form wasn't calculated. Any metal from the precursor by itself grows at this compound face's rates, though it would soon cover the face, so such growth may be false. At 225 to 250 °C in rev-vdW-DF2; 200 °C in optB88-vdW the deposit rises in step with the precursor's dose, though the precursor alone deposits almost nothing. That run has only the shared steps, and may crowd the precursor's own O, N or Si differently, so either result may be false. The precursor's carbon has no sink in the model's main runs, so any that stays shuts the face, and limits the growth by assumption. A lack of deposition by the precursor alone, or a window's upper end, is therefore no sign that it's stable. In the other limit, if its carbon can also become graphite with no barrier, which may be too easy, the precursor alone first goes on depositing at 275 °C in rev-vdW-DF2. Only bare C atoms and chains become graphite, so any other fragments can jam the face, and delay that by over 100 K.", "rev-vdW-DF2": 473.0, "r²SCAN+rVV10": 523.0, "optB88-vdW": 448.0}, {"member": "δ-Ni₂Si(100)", "note": "None up to 923 K in rev-vdW-DF2, r²SCAN+rVV10, optB88-vdW and RPBE. With shared crowding, 373 K. Any metal from the precursor by itself grows at this compound face's rates, though it would soon cover the face, so such growth may be false. The precursor's carbon has no sink in the model's main runs, so any that stays shuts the face, and limits the growth by assumption. A lack of deposition by the precursor alone, or a window's upper end, is therefore no sign that it's stable. In the other limit, if its carbon can also become graphite with no barrier, which may be too easy, the precursor alone first goes on depositing at 50 °C in rev-vdW-DF2. Only bare C atoms and chains become graphite, so any other fragments can jam the face, and delay that by over 100 K. Near or below the simulated amounts of Si*, DFT's layers rebuild the face or react, so their saturation is unsure, and a real face may go on reacting."}]}, {"quantity": "the lowest temperature at which the precursor by itself goes on depositing its metal, or a carbide, nitride, oxide or phosphide of it, in K", "methods_and_checks": ["Our own mean-field simulations of thermal ALD on one face of the film, every 25 °C from 50 to 650 °C, with rate constants from plane-wave DFT: rev-vdW-DF2's structures and vibrations, and each functional's single points. Doses are 10 Pa of the precursor for 2 s and 100 Pa of each co-reactant for 10 s. optB88-vdW is close kin to rev-vdW-DF2, and RPBE has no dispersion, which can give a molecule a false barrier to landing. The model has only the film's own surface and buries free carbon only where a quantity says so, so it can miss the decomposition that ends a real window. It assumes that by-products never return, so that an uphill cycle can run, that a dose of Si or B limits itself, and that just one layer of a compound film can react in a cycle, and mixes freely. It also assumes that H and a co-reactant's own species don't crowd the precursor's, though in DFT's layers they do. Many windows rest on that, so a note gives rev-vdW-DF2's value with shared crowding where it differs. Each cycle has its own list of steps, whose choice can change a carbon-bearing precursor's growth hundreds of times, and decide whether there is any. A full layer can jam, since a step's products need their whole size in it, which can give a false lack of growth. Growth can be very sensitive to those sizes: making one residue 7% smaller cut one cycle's a hundredfold, and giving fragments that differ only in H their own sizes, in place of one, moved some onsets by over 200 K, in several functionals alike. Growth counts as the film's where it's near its composition, the precursor doesn't go on depositing with its residues, and no one foreign solid stays favoured, with over one atom a nm² of its foreign elements on the face, through all the doses (in unlimited growth, the precursor's) of the last cycle, or of most of the last ones where they swing. One usually is after some dose, so a real film may be impure. Growth doesn't count as self-limited where a longer dose of the precursor, or of a co-reactant with Al or Zn, was found to raise the deposit steeply, to several layers. All four functionals put every checked deposition from a halide, a carbonyl or RuO4 too far uphill, by about half of its enthalpy's mean size, so a lack of growth, or etching, may be false even where they agree. This model missed our pass mark against published processes (70% of each outcome right, and temperatures within 50 K, better than guessing their median and 75% in order). So did an earlier version, whose cases guided its changes. It ran at its own doses, on flat faces, and is fitted to no case, but wasn't built blind to any. Growth counted, self-limited or not, at any temperature that the paper tried, unless one foreign solid stayed favoured. The figures are rev-vdW-DF2's. Its new cases are too few for a pass. Of 6 processes that grew the metal, it grew it in 3, but all of those are just old cases with one more dose. In 6 that grew an oxide or a nitride, it grew no metal, but nothing else either. For 7 precursors, its temperatures of decomposition were a mean 219 K from the published ones (42% of the absolute temperature; +162 K with its sign), or 120 K (23%; +40 K) if their carbon can become graphite, against 85 K for guessing their median. Many of the published ones are only upper bounds, and one is disputed. On the old cases, which are no test of the changes, it grew the metal in 19 of the 24 that did (RPBE in 4, and rev-vdW-DF2 in 2 if every adsorbate crowds every other), and wrongly in 3 of the 11 that didn't. It was off by 78 K (16%; +58 K) in 18 lowest reported temperatures of growth, against 47 K for guessing, and by 267 K (50%; +255 K) in 8 of decomposition, or 126 K (24%; +37 K) with graphite, against 86 K. Temperatures outside 50 to 650 °C count as those ends, and without graphite 9 of the 15 precursors didn't decompose below 650 °C. Most of the processes that grew the metal burn the ligands of Ru, Rh or Ir, and none confirms the model's growth from a chloride, or of a silicide or an aluminide. The model also missed our pass mark on published processes for Co, Cu, Ni, Pt, W and four nitrides, with no silicide or aluminide among them. They were listed beforehand, but the model was then changed after runs on closely related cycles, and a few weren't calculated. In rev-vdW-DF2 it grew the metal in 13 of 15 that did (7 if every adsorbate crowds every other, and 4 in RPBE), though two of those were only a Cu precursor's own decomposition. The count stayed at 13 until more of nitrogen's steps were added, which made it 14, but that came after these results had been seen, so the gain is no test. It grew the metal in just 2 of 12 more that had been set aside as poorer tests. It grew a conducting nitride in 2 of 10 that did, and only from 450 °C. Of 28 that gave an oxide, another nitride or nothing, it wrongly grew the conductor in 11 (4 with that crowding), and nothing in 14. With O₂ or O₃ as the only co-reactant, all 12 processes of Co, Cu, Ni and W really gave oxides, but it gave the metal in 7. It was off by a mean 122 K (23% of the absolute temperature; +89 K with its sign) in 11 lowest reported temperatures of growth, most of all on the nitrides, against 79 K for guessing their median. In 11 temperatures of decomposition, many only bounds and none on Cu or Ni, it was off by 264 K (51%; +264 K), or 135 K (26%; +84 K) with graphite, against 66 K. Those figures count as 650 °C the 2 that didn't grow below that, and the 7 that didn't decompose (1 with graphite)."], "members": [{"member": "NiSi(010)", "note": "Perhaps lower in rev-vdW-DF2 and optB88-vdW. Any metal from the precursor by itself grows at this compound face's rates, though it would soon cover the face, so such growth may be false. The precursor's carbon has no sink in the model's main runs, so any that stays shuts the face, and limits the growth by assumption. A lack of deposition by the precursor alone, or a window's upper end, is therefore no sign that it's stable. In the other limit, if its carbon can also become graphite with no barrier, which may be too easy, the precursor alone first goes on depositing at 50 °C in rev-vdW-DF2. Only bare C atoms and chains become graphite, so any other fragments can jam the face, and delay that by over 100 K. Near or below the simulated amounts of Ni* and O*, DFT's layers rebuild the face or react, so their saturation is unsure, and a real face may go on reacting.", "rev-vdW-DF2": 323.0, "r²SCAN+rVV10": 348.0, "optB88-vdW": 323.0, "RPBE": 598.0}, {"member": "NiSi(111)", "note": "No temperature can be given in RPBE. Any metal from the precursor by itself grows at this compound face's rates, though it would soon cover the face, so such growth may be false. The precursor's carbon has no sink in the model's main runs, so any that stays shuts the face, and limits the growth by assumption. A lack of deposition by the precursor alone, or a window's upper end, is therefore no sign that it's stable. In the other limit, if its carbon can also become graphite with no barrier, which may be too easy, the precursor alone first goes on depositing at 250 °C in rev-vdW-DF2. Only bare C atoms and chains become graphite, so any other fragments can jam the face, and delay that by over 100 K.", "rev-vdW-DF2": 523.0, "r²SCAN+rVV10": 548.0, "optB88-vdW": 548.0}, {"member": "NiSi₂(111)", "note": "No temperature can be given in RPBE. With shared crowding, none. Any metal from the precursor by itself grows at this compound face's rates, though it would soon cover the face, so such growth may be false. At 225 to 250 °C in rev-vdW-DF2; 200 °C in optB88-vdW the deposit rises in step with the precursor's dose, though the precursor alone deposits almost nothing. That run has only the shared steps, and may crowd the precursor's own O, N or Si differently, so either result may be false. The precursor's carbon has no sink in the model's main runs, so any that stays shuts the face, and limits the growth by assumption. A lack of deposition by the precursor alone, or a window's upper end, is therefore no sign that it's stable. In the other limit, if its carbon can also become graphite with no barrier, which may be too easy, the precursor alone first goes on depositing at 275 °C in rev-vdW-DF2. Only bare C atoms and chains become graphite, so any other fragments can jam the face, and delay that by over 100 K.", "rev-vdW-DF2": 548.0, "r²SCAN+rVV10": 548.0, "optB88-vdW": 498.0}, {"member": "δ-Ni₂Si(100)", "note": "Perhaps lower in rev-vdW-DF2, r²SCAN+rVV10, optB88-vdW and RPBE. Any metal from the precursor by itself grows at this compound face's rates, though it would soon cover the face, so such growth may be false. The precursor's carbon has no sink in the model's main runs, so any that stays shuts the face, and limits the growth by assumption. A lack of deposition by the precursor alone, or a window's upper end, is therefore no sign that it's stable. In the other limit, if its carbon can also become graphite with no barrier, which may be too easy, the precursor alone first goes on depositing at 50 °C in rev-vdW-DF2. Only bare C atoms and chains become graphite, so any other fragments can jam the face, and delay that by over 100 K.", "rev-vdW-DF2": 323.0, "r²SCAN+rVV10": 323.0, "optB88-vdW": 323.0, "RPBE": 323.0}], "agreement": {"margin": 25.0, "all methods but RPBE": {"on_each_member's_sign": {"agree": 4, "disagree": 0}, "on_each_pair's_order": {"agree": 4, "disagree": 0, "too_close_to_tell": 2}}, "all methods": {"on_each_member's_sign": {"agree": 4, "disagree": 0}, "on_each_pair's_order": {"agree": 4, "disagree": 0, "too_close_to_tell": 2}}, "r²SCAN+rVV10 against rev-vdW-DF2": {"on_each_member's_sign": {"agree": 4, "disagree": 0}, "on_each_pair's_order": {"agree": 4, "disagree": 0, "too_close_to_tell": 2}, "mean_difference": 12.5, "mean_absolute_difference_as_percent_of_the_mean_size": 2.9, "mean_absolute_difference_in_changes_between_members_as_percent_of_their_mean_size": 11.4}, "optB88-vdW against rev-vdW-DF2": {"on_each_member's_sign": {"agree": 4, "disagree": 0}, "on_each_pair's_order": {"agree": 4, "disagree": 0, "too_close_to_tell": 2}, "mean_difference": -6.25, "mean_absolute_difference_as_percent_of_the_mean_size": 4.4, "mean_absolute_difference_in_changes_between_members_as_percent_of_their_mean_size": 25.7}, "RPBE against rev-vdW-DF2": {"on_each_member's_sign": {"agree": 2, "disagree": 0}, "on_each_pair's_order": {"agree": 0, "disagree": 0, "too_close_to_tell": 1}, "mean_difference": 138.0, "mean_absolute_difference_as_percent_of_the_mean_size": 42.6, "mean_absolute_difference_in_changes_between_members_as_percent_of_their_mean_size": null}}}, {"quantity": "the lowest temperature at which the precursor by itself goes on depositing if its carbon can also become graphite with no barrier, in K", "methods_and_checks": ["Our own mean-field simulations of thermal ALD on one face of the film, every 25 °C from 50 to 650 °C, with rate constants from plane-wave DFT: rev-vdW-DF2's structures and vibrations, and each functional's single points. Doses are 10 Pa of the precursor for 2 s and 100 Pa of each co-reactant for 10 s. optB88-vdW is close kin to rev-vdW-DF2, and RPBE has no dispersion, which can give a molecule a false barrier to landing. The model has only the film's own surface and buries free carbon only where a quantity says so, so it can miss the decomposition that ends a real window. It assumes that by-products never return, so that an uphill cycle can run, that a dose of Si or B limits itself, and that just one layer of a compound film can react in a cycle, and mixes freely. It also assumes that H and a co-reactant's own species don't crowd the precursor's, though in DFT's layers they do. Many windows rest on that, so a note gives rev-vdW-DF2's value with shared crowding where it differs. Each cycle has its own list of steps, whose choice can change a carbon-bearing precursor's growth hundreds of times, and decide whether there is any. A full layer can jam, since a step's products need their whole size in it, which can give a false lack of growth. Growth can be very sensitive to those sizes: making one residue 7% smaller cut one cycle's a hundredfold, and giving fragments that differ only in H their own sizes, in place of one, moved some onsets by over 200 K, in several functionals alike. Growth counts as the film's where it's near its composition, the precursor doesn't go on depositing with its residues, and no one foreign solid stays favoured, with over one atom a nm² of its foreign elements on the face, through all the doses (in unlimited growth, the precursor's) of the last cycle, or of most of the last ones where they swing. One usually is after some dose, so a real film may be impure. Growth doesn't count as self-limited where a longer dose of the precursor, or of a co-reactant with Al or Zn, was found to raise the deposit steeply, to several layers. All four functionals put every checked deposition from a halide, a carbonyl or RuO4 too far uphill, by about half of its enthalpy's mean size, so a lack of growth, or etching, may be false even where they agree. This model missed our pass mark against published processes (70% of each outcome right, and temperatures within 50 K, better than guessing their median and 75% in order). So did an earlier version, whose cases guided its changes. It ran at its own doses, on flat faces, and is fitted to no case, but wasn't built blind to any. Growth counted, self-limited or not, at any temperature that the paper tried, unless one foreign solid stayed favoured. The figures are rev-vdW-DF2's. Its new cases are too few for a pass. Of 6 processes that grew the metal, it grew it in 3, but all of those are just old cases with one more dose. In 6 that grew an oxide or a nitride, it grew no metal, but nothing else either. For 7 precursors, its temperatures of decomposition were a mean 219 K from the published ones (42% of the absolute temperature; +162 K with its sign), or 120 K (23%; +40 K) if their carbon can become graphite, against 85 K for guessing their median. Many of the published ones are only upper bounds, and one is disputed. On the old cases, which are no test of the changes, it grew the metal in 19 of the 24 that did (RPBE in 4, and rev-vdW-DF2 in 2 if every adsorbate crowds every other), and wrongly in 3 of the 11 that didn't. It was off by 78 K (16%; +58 K) in 18 lowest reported temperatures of growth, against 47 K for guessing, and by 267 K (50%; +255 K) in 8 of decomposition, or 126 K (24%; +37 K) with graphite, against 86 K. Temperatures outside 50 to 650 °C count as those ends, and without graphite 9 of the 15 precursors didn't decompose below 650 °C. Most of the processes that grew the metal burn the ligands of Ru, Rh or Ir, and none confirms the model's growth from a chloride, or of a silicide or an aluminide. The model also missed our pass mark on published processes for Co, Cu, Ni, Pt, W and four nitrides, with no silicide or aluminide among them. They were listed beforehand, but the model was then changed after runs on closely related cycles, and a few weren't calculated. In rev-vdW-DF2 it grew the metal in 13 of 15 that did (7 if every adsorbate crowds every other, and 4 in RPBE), though two of those were only a Cu precursor's own decomposition. The count stayed at 13 until more of nitrogen's steps were added, which made it 14, but that came after these results had been seen, so the gain is no test. It grew the metal in just 2 of 12 more that had been set aside as poorer tests. It grew a conducting nitride in 2 of 10 that did, and only from 450 °C. Of 28 that gave an oxide, another nitride or nothing, it wrongly grew the conductor in 11 (4 with that crowding), and nothing in 14. With O₂ or O₃ as the only co-reactant, all 12 processes of Co, Cu, Ni and W really gave oxides, but it gave the metal in 7. It was off by a mean 122 K (23% of the absolute temperature; +89 K with its sign) in 11 lowest reported temperatures of growth, most of all on the nitrides, against 79 K for guessing their median. In 11 temperatures of decomposition, many only bounds and none on Cu or Ni, it was off by 264 K (51%; +264 K), or 135 K (26%; +84 K) with graphite, against 66 K. Those figures count as 650 °C the 2 that didn't grow below that, and the 7 that didn't decompose (1 with graphite)."], "members": [{"member": "NiSi(010)", "note": "Perhaps lower in rev-vdW-DF2 and optB88-vdW. Any metal from the precursor by itself grows at this compound face's rates, though it would soon cover the face, so such growth may be false. The precursor's carbon has no sink in the model's main runs, so any that stays shuts the face, and limits the growth by assumption. A lack of deposition by the precursor alone, or a window's upper end, is therefore no sign that it's stable. In the other limit, if its carbon can also become graphite with no barrier, which may be too easy, the precursor alone first goes on depositing at 50 °C in rev-vdW-DF2. Only bare C atoms and chains become graphite, so any other fragments can jam the face, and delay that by over 100 K. Near or below the simulated amounts of Ni* and O*, DFT's layers rebuild the face or react, so their saturation is unsure, and a real face may go on reacting.", "rev-vdW-DF2": 323.0, "r²SCAN+rVV10": 348.0, "optB88-vdW": 323.0, "RPBE": 598.0}, {"member": "NiSi(111)", "note": "No temperature can be given in RPBE. Any metal from the precursor by itself grows at this compound face's rates, though it would soon cover the face, so such growth may be false. The precursor's carbon has no sink in the model's main runs, so any that stays shuts the face, and limits the growth by assumption. A lack of deposition by the precursor alone, or a window's upper end, is therefore no sign that it's stable. In the other limit, if its carbon can also become graphite with no barrier, which may be too easy, the precursor alone first goes on depositing at 250 °C in rev-vdW-DF2. Only bare C atoms and chains become graphite, so any other fragments can jam the face, and delay that by over 100 K.", "rev-vdW-DF2": 523.0, "r²SCAN+rVV10": 548.0, "optB88-vdW": 548.0}, {"member": "NiSi₂(111)", "note": "No temperature can be given in RPBE. With shared crowding, none. Any metal from the precursor by itself grows at this compound face's rates, though it would soon cover the face, so such growth may be false. At 225 to 250 °C in rev-vdW-DF2; 200 °C in optB88-vdW the deposit rises in step with the precursor's dose, though the precursor alone deposits almost nothing. That run has only the shared steps, and may crowd the precursor's own O, N or Si differently, so either result may be false. The precursor's carbon has no sink in the model's main runs, so any that stays shuts the face, and limits the growth by assumption. A lack of deposition by the precursor alone, or a window's upper end, is therefore no sign that it's stable. In the other limit, if its carbon can also become graphite with no barrier, which may be too easy, the precursor alone first goes on depositing at 275 °C in rev-vdW-DF2. Only bare C atoms and chains become graphite, so any other fragments can jam the face, and delay that by over 100 K.", "rev-vdW-DF2": 548.0, "r²SCAN+rVV10": 548.0, "optB88-vdW": 498.0}, {"member": "δ-Ni₂Si(100)", "note": "Perhaps lower in rev-vdW-DF2, r²SCAN+rVV10, optB88-vdW and RPBE. Any metal from the precursor by itself grows at this compound face's rates, though it would soon cover the face, so such growth may be false. The precursor's carbon has no sink in the model's main runs, so any that stays shuts the face, and limits the growth by assumption. A lack of deposition by the precursor alone, or a window's upper end, is therefore no sign that it's stable. In the other limit, if its carbon can also become graphite with no barrier, which may be too easy, the precursor alone first goes on depositing at 50 °C in rev-vdW-DF2. Only bare C atoms and chains become graphite, so any other fragments can jam the face, and delay that by over 100 K.", "rev-vdW-DF2": 323.0, "r²SCAN+rVV10": 323.0, "optB88-vdW": 323.0, "RPBE": 323.0}], "agreement": {"margin": 25.0, "all methods but RPBE": {"on_each_member's_sign": {"agree": 4, "disagree": 0}, "on_each_pair's_order": {"agree": 4, "disagree": 0, "too_close_to_tell": 2}}, "all methods": {"on_each_member's_sign": {"agree": 4, "disagree": 0}, "on_each_pair's_order": {"agree": 4, "disagree": 0, "too_close_to_tell": 2}}, "r²SCAN+rVV10 against rev-vdW-DF2": {"on_each_member's_sign": {"agree": 4, "disagree": 0}, "on_each_pair's_order": {"agree": 4, "disagree": 0, "too_close_to_tell": 2}, "mean_difference": 12.5, "mean_absolute_difference_as_percent_of_the_mean_size": 2.9, "mean_absolute_difference_in_changes_between_members_as_percent_of_their_mean_size": 11.4}, "optB88-vdW against rev-vdW-DF2": {"on_each_member's_sign": {"agree": 4, "disagree": 0}, "on_each_pair's_order": {"agree": 4, "disagree": 0, "too_close_to_tell": 2}, "mean_difference": -6.25, "mean_absolute_difference_as_percent_of_the_mean_size": 4.4, "mean_absolute_difference_in_changes_between_members_as_percent_of_their_mean_size": 25.7}, "RPBE against rev-vdW-DF2": {"on_each_member's_sign": {"agree": 2, "disagree": 0}, "on_each_pair's_order": {"agree": 0, "disagree": 0, "too_close_to_tell": 1}, "mean_difference": 138.0, "mean_absolute_difference_as_percent_of_the_mean_size": 42.6, "mean_absolute_difference_in_changes_between_members_as_percent_of_their_mean_size": null}}}, {"quantity": "the width of the film's window of self-limited growth up to 400 °C, in K (25 for each temperature in it)", "methods_and_checks": ["Our own mean-field simulations of thermal ALD on one face of the film, every 25 °C from 50 to 650 °C, with rate constants from plane-wave DFT: rev-vdW-DF2's structures and vibrations, and each functional's single points. Doses are 10 Pa of the precursor for 2 s and 100 Pa of each co-reactant for 10 s. optB88-vdW is close kin to rev-vdW-DF2, and RPBE has no dispersion, which can give a molecule a false barrier to landing. The model has only the film's own surface and buries free carbon only where a quantity says so, so it can miss the decomposition that ends a real window. It assumes that by-products never return, so that an uphill cycle can run, that a dose of Si or B limits itself, and that just one layer of a compound film can react in a cycle, and mixes freely. It also assumes that H and a co-reactant's own species don't crowd the precursor's, though in DFT's layers they do. Many windows rest on that, so a note gives rev-vdW-DF2's value with shared crowding where it differs. Each cycle has its own list of steps, whose choice can change a carbon-bearing precursor's growth hundreds of times, and decide whether there is any. A full layer can jam, since a step's products need their whole size in it, which can give a false lack of growth. Growth can be very sensitive to those sizes: making one residue 7% smaller cut one cycle's a hundredfold, and giving fragments that differ only in H their own sizes, in place of one, moved some onsets by over 200 K, in several functionals alike. Growth counts as the film's where it's near its composition, the precursor doesn't go on depositing with its residues, and no one foreign solid stays favoured, with over one atom a nm² of its foreign elements on the face, through all the doses (in unlimited growth, the precursor's) of the last cycle, or of most of the last ones where they swing. One usually is after some dose, so a real film may be impure. Growth doesn't count as self-limited where a longer dose of the precursor, or of a co-reactant with Al or Zn, was found to raise the deposit steeply, to several layers. All four functionals put every checked deposition from a halide, a carbonyl or RuO4 too far uphill, by about half of its enthalpy's mean size, so a lack of growth, or etching, may be false even where they agree. This model missed our pass mark against published processes (70% of each outcome right, and temperatures within 50 K, better than guessing their median and 75% in order). So did an earlier version, whose cases guided its changes. It ran at its own doses, on flat faces, and is fitted to no case, but wasn't built blind to any. Growth counted, self-limited or not, at any temperature that the paper tried, unless one foreign solid stayed favoured. The figures are rev-vdW-DF2's. Its new cases are too few for a pass. Of 6 processes that grew the metal, it grew it in 3, but all of those are just old cases with one more dose. In 6 that grew an oxide or a nitride, it grew no metal, but nothing else either. For 7 precursors, its temperatures of decomposition were a mean 219 K from the published ones (42% of the absolute temperature; +162 K with its sign), or 120 K (23%; +40 K) if their carbon can become graphite, against 85 K for guessing their median. Many of the published ones are only upper bounds, and one is disputed. On the old cases, which are no test of the changes, it grew the metal in 19 of the 24 that did (RPBE in 4, and rev-vdW-DF2 in 2 if every adsorbate crowds every other), and wrongly in 3 of the 11 that didn't. It was off by 78 K (16%; +58 K) in 18 lowest reported temperatures of growth, against 47 K for guessing, and by 267 K (50%; +255 K) in 8 of decomposition, or 126 K (24%; +37 K) with graphite, against 86 K. Temperatures outside 50 to 650 °C count as those ends, and without graphite 9 of the 15 precursors didn't decompose below 650 °C. Most of the processes that grew the metal burn the ligands of Ru, Rh or Ir, and none confirms the model's growth from a chloride, or of a silicide or an aluminide. The model also missed our pass mark on published processes for Co, Cu, Ni, Pt, W and four nitrides, with no silicide or aluminide among them. They were listed beforehand, but the model was then changed after runs on closely related cycles, and a few weren't calculated. In rev-vdW-DF2 it grew the metal in 13 of 15 that did (7 if every adsorbate crowds every other, and 4 in RPBE), though two of those were only a Cu precursor's own decomposition. The count stayed at 13 until more of nitrogen's steps were added, which made it 14, but that came after these results had been seen, so the gain is no test. It grew the metal in just 2 of 12 more that had been set aside as poorer tests. It grew a conducting nitride in 2 of 10 that did, and only from 450 °C. Of 28 that gave an oxide, another nitride or nothing, it wrongly grew the conductor in 11 (4 with that crowding), and nothing in 14. With O₂ or O₃ as the only co-reactant, all 12 processes of Co, Cu, Ni and W really gave oxides, but it gave the metal in 7. It was off by a mean 122 K (23% of the absolute temperature; +89 K with its sign) in 11 lowest reported temperatures of growth, most of all on the nitrides, against 79 K for guessing their median. In 11 temperatures of decomposition, many only bounds and none on Cu or Ni, it was off by 264 K (51%; +264 K), or 135 K (26%; +84 K) with graphite, against 66 K. Those figures count as 650 °C the 2 that didn't grow below that, and the 7 that didn't decompose (1 with graphite)."], "members": [{"member": "NiSi(010)", "note": "At 275 to 350 °C in RPBE the deposit's ratio of Si to Ni is over an eighth off 1, so some or all of it is another silicide or the metal, though it counts as NiSi. Any metal from the precursor by itself grows at this compound face's rates, though it would soon cover the face, so such growth may be false. The precursor's carbon has no sink in the model's main runs, so any that stays shuts the face, and limits the growth by assumption. A lack of deposition by the precursor alone, or a window's upper end, is therefore no sign that it's stable. In the other limit, if its carbon can also become graphite with no barrier, which may be too easy, the precursor alone first goes on depositing at 50 °C in rev-vdW-DF2. Only bare C atoms and chains become graphite, so any other fragments can jam the face, and delay that by over 100 K. In rev-vdW-DF2 at 50 to 175 °C a dose converts or removes nearly all of the main solid in the one layer within reach, so with a deeper reach it might go on. Near or below the simulated amounts of Ni* and O*, DFT's layers rebuild the face or react, so their saturation is unsure, and a real face may go on reacting.", "rev-vdW-DF2": 0.0, "r²SCAN+rVV10": 0.0, "optB88-vdW": 0.0, "RPBE": 0.0}, {"member": "NiSi(111)", "note": "Any metal from the precursor by itself grows at this compound face's rates, though it would soon cover the face, so such growth may be false. The precursor's carbon has no sink in the model's main runs, so any that stays shuts the face, and limits the growth by assumption. A lack of deposition by the precursor alone, or a window's upper end, is therefore no sign that it's stable. In the other limit, if its carbon can also become graphite with no barrier, which may be too easy, the precursor alone first goes on depositing at 250 °C in rev-vdW-DF2. Only bare C atoms and chains become graphite, so any other fragments can jam the face, and delay that by over 100 K. Growth counts as self-limited at 250 °C in rev-vdW-DF2, but may not be saturated, since at up to 100 K less the deposit rises steeply with a longer dose. In rev-vdW-DF2 at 275 to 400 °C a dose converts or removes nearly all of the main solid in the one layer within reach, so with a deeper reach it might go on.", "rev-vdW-DF2": 0.0, "r²SCAN+rVV10": 0.0, "optB88-vdW": 0.0, "RPBE": 0.0}, {"member": "NiSi₂(111)", "note": "With shared crowding, 0 K. Any metal from the precursor by itself grows at this compound face's rates, though it would soon cover the face, so such growth may be false. At 225 to 250 °C in rev-vdW-DF2; 200 °C in optB88-vdW the deposit rises in step with the precursor's dose, though the precursor alone deposits almost nothing. That run has only the shared steps, and may crowd the precursor's own O, N or Si differently, so either result may be false. The precursor's carbon has no sink in the model's main runs, so any that stays shuts the face, and limits the growth by assumption. A lack of deposition by the precursor alone, or a window's upper end, is therefore no sign that it's stable. In the other limit, if its carbon can also become graphite with no barrier, which may be too easy, the precursor alone first goes on depositing at 275 °C in rev-vdW-DF2. Only bare C atoms and chains become graphite, so any other fragments can jam the face, and delay that by over 100 K.", "rev-vdW-DF2": 25.0, "r²SCAN+rVV10": 0.0, "optB88-vdW": 25.0, "RPBE": 0.0}, {"member": "δ-Ni₂Si(100)", "note": "Any metal from the precursor by itself grows at this compound face's rates, though it would soon cover the face, so such growth may be false. The precursor's carbon has no sink in the model's main runs, so any that stays shuts the face, and limits the growth by assumption. A lack of deposition by the precursor alone, or a window's upper end, is therefore no sign that it's stable. In the other limit, if its carbon can also become graphite with no barrier, which may be too easy, the precursor alone first goes on depositing at 50 °C in rev-vdW-DF2. Only bare C atoms and chains become graphite, so any other fragments can jam the face, and delay that by over 100 K. Near or below the simulated amounts of Si*, DFT's layers rebuild the face or react, so their saturation is unsure, and a real face may go on reacting.", "rev-vdW-DF2": 0.0, "r²SCAN+rVV10": 0.0, "optB88-vdW": 0.0, "RPBE": 0.0}], "agreement": {"margin": 25.0, "all methods but RPBE": {"on_each_member's_sign": {"agree": 0, "disagree": 0, "too_close_to_tell": 4}, "on_each_pair's_order": {"agree": 0, "disagree": 0, "too_close_to_tell": 6}}, "all methods": {"on_each_member's_sign": {"agree": 0, "disagree": 0, "too_close_to_tell": 4}, "on_each_pair's_order": {"agree": 0, "disagree": 0, "too_close_to_tell": 6}}, "r²SCAN+rVV10 against rev-vdW-DF2": {"on_each_member's_sign": {"agree": 0, "disagree": 0, "too_close_to_tell": 4}, "on_each_pair's_order": {"agree": 0, "disagree": 0, "too_close_to_tell": 6}, "mean_difference": -6.25, "mean_absolute_difference_as_percent_of_the_mean_size": null, "mean_absolute_difference_in_changes_between_members_as_percent_of_their_mean_size": null}, "optB88-vdW against rev-vdW-DF2": {"on_each_member's_sign": {"agree": 0, "disagree": 0, "too_close_to_tell": 4}, "on_each_pair's_order": {"agree": 0, "disagree": 0, "too_close_to_tell": 6}, "mean_difference": 0.0, "mean_absolute_difference_as_percent_of_the_mean_size": null, "mean_absolute_difference_in_changes_between_members_as_percent_of_their_mean_size": null}, "RPBE against rev-vdW-DF2": {"on_each_member's_sign": {"agree": 0, "disagree": 0, "too_close_to_tell": 4}, "on_each_pair's_order": {"agree": 0, "disagree": 0, "too_close_to_tell": 6}, "mean_difference": -6.25, "mean_absolute_difference_as_percent_of_the_mean_size": null, "mean_absolute_difference_in_changes_between_members_as_percent_of_their_mean_size": null}}}]}